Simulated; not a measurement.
{"formula": "CaInNbO5", "space_group": "C2/c", "property": "Bader charges", "method": {"name": "r²SCAN, with Bader's analysis of the density", "program": "our DFT code", "known_error": "In our tests on over 100 crystals, our DFT code's and VASP's mean charges of an element differed by 0.01 e in the median, and by about 0.3 e at most, in perchlorates, where our DFT code's match a calculation with all the electrons."}, "notes": ["A Bader charge is not an oxidation state: in a salt it's usually smaller, and in an alloy it also counts how the atoms share the space.", "Our own script averages the atoms' charges, and gives any maximum of the density on a bond between two like atoms of a non-metal or metalloid to those atoms.", "The remaining notes are on the crystal's structure and ground state.", "In a wide-gap oxide of Ti, V, Nb, Ta, Mo or W, the gap in r²SCAN is typically 0 to 15% below the measured edge of absorption, by our tests."], "caution": "The crystal's structure or ground state is in some doubt; see the notes after the results.", "values": {"mean_charges_e": {"Ca": 1.62, "In": 1.91, "Nb": 2.93, "O": -1.29}, "mean_basin_volumes_Å3": {"Ca": 13.2, "In": 15.4, "Nb": 8.9, "O": 16.6}}, "structure": {"cell": {"a": 7.721, "b": 9.15, "c": 7.783, "beta": 118.81}, "sites": [["Ca", "4e", 0, 0.3047, 0.25], ["In", "4e", 0, 0.663, 0.25], ["Nb", "4a", 0, 0, 0], ["O", "4e", 0, 0.0415, 0.25], ["O", "8f", 0.0144, 0.2178, 0.5366], ["O", "8f", 0.2092, 0.498, 0.8632]], "relaxed_in": "r²SCAN", "starting_structure": "a guess, made by putting other elements into a known structure and scaling its cell"}, "ground_state": {"method": "r²SCAN", "program": "our DFT code", "energy_above_hull_meV_per_atom": 144, "magnetic_order": "none"}, "notes_on_the_results": {"notes": ["The remaining notes are on the crystal's structure and ground state.", "The crystal's relaxation moved far from the starting structure."]}, "run_times": {"this_property": ["Our DFT code, r²SCAN single point with Bader charges (16 atoms, 160 k-points): 13 s on 16 vCPUs (AMD EPYC)."]}}